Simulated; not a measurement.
{"material": "Ibam SiS₂(010) on P-4m2 AlInP₂(001) [zincblende (100)]", "family": "junctions of semiconductors and insulators", "design": {"substrate": "AlInP2", "film": "SiS2", "fit": 1}, "method": "One abrupt interface between two stoichiometric slabs in vacuum, at 0 K, with the film strained to the substrate. Indices are on the axes of each space group's standard setting. Each crystal was relaxed beforehand in r²SCAN+rVV10 in VASP. The learned potential PET-MAD ranked its faces and endings, and with D3 chose the arrangement, and but for magnetic metals and some other magnets set the film's thinning and inner displacements and each slab's far face, which DFT holds as they are. r²SCAN+rVV10 in our DFT code (PAW, 480 eV, dipole correction) relaxed up to 6 Å on each side of the interface, and the same atoms of each slab alone, for up to three pairs of endings. The values are those of the pair with the highest work of separation less the cost of its two cuts, which is the potential's less what the bare slabs gain in DFT. Band edges are those of the unstrained bulk crystals in HSE06, plus any spin–orbit shift from r²SCAN in VASP, lined up by the atoms' potentials in each slab's middle, and followed to the interface along any field there.", "check_against_measurements": {"summary": "The valence offsets were compared with published measurements on 103 pairs, whatever face was measured, and the conduction offsets on 40, many of them derived from measured gaps. They were 0.91 and 0.93 eV off (root mean square). Half of the valence offsets were within 0.38 eV, but 19 missed by over 1 eV, and the worst by 3.9 eV. Sorted afterwards, those with a face that is said to be made neutral by a partly filled plane, or with a warning of a field, did no better than predicting no change, and those with a gap of over 6 eV were about 1.2 eV off. The work and the dipole are unchecked. About a fifth of the library was added after this comparison: most of its magnets, ordered alloys and semimetals, every crystal of over 24 atoms, and those with Pr, Nd or a noble gas.", "properties": {"valence offset": {"bar": "missed, with a mean error in a change of 0.92 eV, against a bar of 0.35 and 1.76 for predicting no change", "least_change_taken_as_resolved": "0.95 eV"}, "conduction offset": {"bar": "missed, with a mean error in a change of 0.70 eV, against a bar of 0.35 and 1.42 for predicting no change", "least_change_taken_as_resolved": "0.95 eV"}}}, "warnings": ["Under this face, AlInP₂'s ordered cell has planes with unlike shares of In and Al, where a random alloy's are alike. So its bare levels and the values belong to this ordering and ending, and needn't be the alloy's.", "AlInP₂ is a small ordered cell, which stands for a crystal whose mixed atoms are usually disordered. Its gap and band edges may differ from a random one's by a few tenths of an eV.", "Nothing tests how far the two crystals would react in time, or whether this interface could be grown. Other faces, endings or oxygen contents can give very different values."], "caution": "Some of these results are doubtful; see the notes after them.", "substrate": {"formula": "AlInP2", "space_group": "P-4m2", "lattice_lengths_A": [4.0, 4.0, 5.688], "face": "(001)", "cells_in_the_ending": 2, "outer_planes_before_relaxing": "In, P₂ at 1.5 Å, Al₂ at 2.8 Å", "on_the_relaxed_bare_face": "each element's outermost atom lies at a depth of 0.0 Å for In, 0.4 Å for P and 1.7 Å for Al", "hse06_gap_eV": 2.19, "r2scan_rvv10_gap_without_spin_orbit_coupling_eV": 1.84, "spin_orbit_coupling_included": true, "bare_ionisation_energy_eV": 5.23, "bare_electron_affinity_eV": 3.05}, "film": {"formula": "SiS2", "space_group": "Ibam", "lattice_lengths_A": [5.58, 9.494, 5.525], "face": "(010)", "cells_in_the_ending": 1, "outer_planes_before_relaxing": "S₂, Si₂ at 1.1 Å, S₂ at 2.3 Å", "on_the_relaxed_bare_face": "each element's outermost atom lies at a depth of 0.0 Å for S and 1.1 Å for Si", "note": "The lattice lengths are the unstrained crystal's, and the bare levels the strained film's.", "hse06_gap_eV": 3.88, "r2scan_rvv10_gap_without_spin_orbit_coupling_eV": 3.13, "spin_orbit_coupling_included": false, "bare_ionisation_energy_eV": 6.92, "bare_electron_affinity_eV": 3.04}, "fit": "1 cell of SiS₂(010) on 2 of AlInP₂(001), with [100] along [110], in 32.0 Å² and 56 atoms; the film is strained by +2.4% and +1.4% in the plane and −2.2% along its normal", "values": {"valence_offset_eV": -2.38, "conduction_offset_eV": -0.69, "work_of_separation_J_per_m2": 0.32, "shortest_distance_across_A": 3.13, "interface_dipole_eV": -0.69, "alignment": "staggered (type II), with the lower conduction edge in SiS₂ and the higher valence edge in AlInP₂"}, "standard_errors": {}, "definitions": {"valence_offset_eV": "The film's valence edge less the substrate's.", "conduction_offset_eV": "The film's conduction edge less the substrate's.", "work_of_separation_J_per_m2": "The energy to part the interface into two relaxed slabs, with the film still strained.", "shortest_distance_across_A": "The shortest distance between an atom of the substrate and one of the film.", "interface_dipole_eV": "How far joining raises the film's levels against the substrate's, from where a common vacuum level puts them."}, "search": ["the learned potential PET-MAD, with D3's dispersion, relaxed 32 placings, and has a work of separation of 0.38 J/m² for this one", "AlInP₂(001) is made neutral by a partly filled outer plane, and ends, before relaxing and in 2 cells of its face, in In, P₂ at 1.5 Å, Al₂ at 2.8 Å", "SiS₂ ends, before relaxing and in one cell of its face, in S₂, Si₂ at 1.1 Å, S₂ at 2.3 Å", "AlInP₂'s indices are on its ordered cell's axes, and its (001) is the (100) face of its parent zincblende"], "other_endings": [], "bonding": "shortest distance across 3.13 Å (S–In, the film's atom first); contacts within 1.17 times their covalent radii and 0.7 Å of both atoms' shortest: none", "structure": {"cell_A": [[4.0, 4.0, 0.0], [-4.0, 4.0, 0.0], [0.0, 0.0, 53.76]], "symbols": "In P P Al Al P P In In P P Al Al P P In In P P Al Al P P In In P P Al Al P P In S S Si Si S S S S Si Si S S S S Si Si S S S S Si Si S S", "substrate_atoms": 32, "positions_from_the_learned_potential_A": [[-0.0, 0.01, 7.26], [-0.0, 5.65, 7.56], [-0.0, 2.36, 7.56], [2.0, 2.0, 8.92], [2.0, 6.0, 8.92], [2.02, 4.0, 10.24], [-2.02, 4.0, 10.24], [0.0, 0.0, 11.79], [0.0, 4.0, 11.79], [-0.0, 6.0, 13.34], [0.0, 2.0, 13.34], [2.0, 2.0, 14.63], [2.0, 6.0, 14.63], [2.0, 4.0, 15.92], [-2.0, 4.0, 15.92], [0.0, 0.0, 17.47], [0.0, 4.0, 17.47], [-0.0, 6.0, 19.02], [0.0, 2.0, 19.02], [2.0, 2.0, 20.32], [2.0, 6.0, 20.32], [2.0, 4.0, 21.61], [-2.0, 4.0, 21.61], [-0.0, 0.0, 23.2], [-0.0, 4.0, 23.16], [-0.01, 5.97, 24.71], [0.0, 2.03, 24.71], [-2.0, 6.0, 26.04], [2.0, 6.0, 26.03], [2.35, 4.01, 27.37], [-2.36, 3.99, 27.37], [-0.0, 3.98, 27.73], [-2.23, 3.81, 46.5], [2.15, 4.2, 46.49], [3.96, 4.0, 45.36], [1.96, 6.0, 45.36], [0.15, 6.19, 44.24], [-0.22, 1.82, 44.24], [1.79, 3.83, 41.73], [-1.86, 4.18, 41.73], [-0.03, 4.01, 40.63], [1.97, 2.01, 40.63], [0.14, 2.18, 39.52], [-0.2, 5.84, 39.52], [-2.21, 3.83, 37.09], [2.14, 4.18, 37.09], [3.97, 4.01, 35.99], [1.97, 6.01, 35.99], [0.14, 6.18, 34.88], [-0.2, 1.84, 34.88], [1.82, 3.82, 32.46], [-1.86, 4.19, 32.46], [-0.02, 4.0, 31.4], [1.98, 2.01, 31.33], [0.12, 2.18, 30.25], [-0.17, 5.83, 30.25]], "relaxed_positions_A": [[-0.0, 0.01, 7.26], [-0.0, 5.65, 7.56], [-0.0, 2.36, 7.56], [2.0, 2.0, 8.92], [2.0, 6.0, 8.92], [2.02, 4.0, 10.24], [-2.02, 4.0, 10.24], [0.0, 0.0, 11.79], [0.0, 4.0, 11.79], [0.0, 6.0, 13.34], [0.0, 2.0, 13.34], [2.0, 2.0, 14.63], [2.0, 6.0, 14.63], [2.0, 4.0, 15.92], [-2.0, 4.0, 15.92], [0.0, 0.0, 17.47], [0.0, 4.0, 17.47], [0.0, 6.0, 19.02], [0.0, 2.0, 19.02], [2.0, 2.0, 20.32], [2.0, 6.0, 20.32], [2.0, 4.0, 21.61], [-2.0, 4.0, 21.61], [-0.0, -0.0, 23.17], [-0.0, 4.0, 23.15], [-0.01, 5.98, 24.71], [-0.0, 2.02, 24.71], [-2.0, 6.0, 26.03], [2.0, 6.0, 26.01], [2.35, 4.01, 27.38], [-2.36, 3.99, 27.38], [-0.0, 4.0, 27.73], [-2.23, 3.81, 46.52], [2.16, 4.19, 46.51], [3.97, 4.0, 45.38], [1.97, 6.0, 45.38], [0.15, 6.19, 44.26], [-0.21, 1.82, 44.26], [1.8, 3.83, 41.75], [-1.85, 4.18, 41.75], [-0.03, 4.01, 40.65], [1.97, 2.01, 40.64], [0.15, 2.18, 39.54], [-0.2, 5.83, 39.54], [-2.2, 3.83, 37.11], [2.15, 4.18, 37.11], [3.97, 4.01, 36.0], [1.97, 6.01, 36.0], [0.15, 6.18, 34.9], [-0.2, 1.83, 34.9], [1.82, 3.82, 32.47], [-1.86, 4.19, 32.46], [-0.02, 4.0, 31.39], [1.98, 2.01, 31.33], [0.12, 2.17, 30.27], [-0.15, 5.84, 30.27]], "largest_force_eV_per_A": 0.019}, "notes_on_the_results": {"known_limit": "Our DFT code often warns that a k-mesh, which is shifted off Γ, lacks the crystal's symmetry. For 107 bulk crystals with that warning, the HSE06 gaps were within 0.1 eV of VASP's. Its effect on the slabs is untested. ", "warnings": ["AlInP₂'s bare levels, and so the dipole, are those of its partly filled plane, and may be far from a real surface's. So may the line-up, where the crystals hardly bond."]}, "run_times": ["structure search with the learned potential PET-MAD and D3 (56 atoms): 117 s on 16 vCPUs (AMD EPYC).", "r²SCAN+rVV10 potentials and edges of a bulk crystal in our DFT code, 2 runs (4 to 6 atoms): 4 to 5 s each on 16 vCPUs (AMD EPYC).", "HSE06 band edges of a bulk crystal in our DFT code, 2 runs (4 to 6 atoms): 7 s each on 16 vCPUs (AMD EPYC).", "r²SCAN+rVV10 relaxation of a slab in our DFT code, 3 runs (24 to 56 atoms): 23 to 69 s each on 16 vCPUs (Intel Xeon).", "r²SCAN+rVV10 single point of a slab in our DFT code, 3 runs (24 to 56 atoms): 7 to 51 s each on 16 vCPUs (AMD EPYC, Intel Xeon)."]}